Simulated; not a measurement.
{"property": "nucleation of a metal on a surface: a small cluster", "metal": "Ni", "atoms": 3, "substrate": "bare GaAs(110)", "series": ["Ni clusters on bare GaAs(110), by the number of atoms", "Clusters of 3 atoms on bare GaAs(110), by the metal", "Clusters of 3 Ni atoms, by the substrate"], "slab": "The slab was cut from the bulk crystal, with 5 atomic layers and a bare, relaxed back. The lowest 2 are held. Its cell has 60 atoms.", "method": "Plane-wave PAW DFT, with a dipole correction, a 2×2 k-mesh shifted off Γ and 0.03 eV of Gaussian smearing, from which the energies are extrapolated to none. r²SCAN+rVV10 (cutoff 510 eV) chose the structures. PBEsol (420 eV) and rev-vdW-DF2 (420 eV) relaxed those again wherever they give a value, with no wider search. All are on r²SCAN+rVV10's lattice. In the DFT code each final energy had a search for lower electronic states with collinear spins, which doesn't try every magnetic order. There is no spin–orbit, zero-point or thermal term, and no vibrations were calculated. The free atom is in each method's lowest state, which needn't be the real atom's.", "search": "The learned potentials PET-MAD-S v1.6.0 and PET-OMat-S v1.0.0 (with D3) and a third one relaxed 530 random, grown and altered starts, and any that split or came within 4.3 Å of its periodic image was dropped. r²SCAN+rVV10 at 450 eV on a 1×1 k-mesh shifted off Γ began to relax 9 of their low structures, and went on with 3, of which 2 had the full settings. A potential also chose some of the relaxations' steps, but every structure here ends on DFT's own forces (at most 0.06 eV/Å, or 0.08 in the other relaxed methods).", "definitions": "On the learned potentials most of this metal's clusters break bonds of this surface, so flat and heaped ones aren't compared. The energies are of the lowest structure that was met by relaxing clusters onto the surface, and include any reaction, so the binding against free atoms is only a lower bound. A positive binding is a gain.", "known_errors": "This method missed our own marks against measurements. In r²SCAN+rVV10, dimers' binding on metals had a median error of 47% (0.09 eV; always guessing the measured median gives 34%), too strong in 6 of 14, with the right sign in 10 of 11 changes over 0.1 eV. Lone atoms' binding, nearly all on metals, had a median error of 26% (0.53 eV; always guessing the measured median gives 15%), too strong in 21 of 26, with the right sign in 48 of 62 changes over 0.1 eV. Whether the flat cluster of six is the lower gave the observed wetting in 50 of 59 pairs, and wrongly said 'wets' in 9 and 'does not wet' in 0, while guessing that metals alone are wetted gets 50. No nitride, silica or passivated face was among these. A search of twice the effort from another seed, on 5 random pairs of this sort, ended over 0.1 eV lower for 3 of 10 structures and as much higher for 1 (by at most 0.6 eV, or 4% of that one's binding against free atoms).", "doubts": ["Some of these results are doubtful; see the notes after them."], "energies_eV": {"binding per atom, against lone adatoms": {"r²SCAN+rVV10": 0.23, "PBEsol": 0.19, "rev-vdW-DF2": 0.31}, "energy per atom over the bulk metal": {"r²SCAN+rVV10": 0.9, "PBEsol": 0.65, "rev-vdW-DF2": 0.66}, "binding per atom, against free atoms": {"r²SCAN+rVV10": 3.95, "PBEsol": 4.81, "rev-vdW-DF2": 4.22}}, "agreement_on_the_sign": {"binding per atom, against lone adatoms": "all 3 methods agree"}, "structures_in_r²SCAN+rVV10": {"surface_cell_ang": [[11.98, 0.0], [0.0, 11.3]], "lowest": {"shape": "planar", "distances_between_neighbours_ang": [2.4, 2.43], "each_atom's_nearest_in_the_slab_ang": ["As 2.29, As 2.31, As 2.32, Ga 2.32", "Ga 2.36, As 2.38, As 2.43, As 2.46, Ga 2.46, Ga 2.70", "Ga 2.34, As 2.37, As 2.40, As 2.43, Ga 2.45"], "heights_over_the_clean_slab's_highest_atom_but_H_ang": [-0.5, -1.09, -1.13], "slab_bonds_parted": {"As–Ga": 2}, "largest_move_of_a_slab_atom_but_H_ang": 2.5, "bader_charge_e": -0.02, "atoms'_Hirshfeld_moments_muB": [0.5, 0.3, 0.4], "moment_of_the_cell_muB": 2.0, "highest_filled_and_lowest_empty_level_on_the_mesh_from_the_vacuum_eV": [-4.56, -4.16], "binding_within_the_cluster_lifted_off_and_frozen_eV": 3.76, "binding_of_that_frozen_cluster_to_the_slab_eV": 8.08, "distance_to_its_periodic_image_ang": 7.8, "atoms_from_its_middle_ang": ["Ni 0.01 0.70 0.41", "Ni 2.09 -0.35 -0.18", "Ni -2.10 -0.34 -0.22"], "nearest_slab_atoms_ang": ["As -1.93 1.79 0.93", "As 1.95 1.85 0.90", "As -0.01 -0.90 -1.27", "Ga 0.50 -1.02 1.89", "Ga -4.09 0.75 0.35", "Ga 4.09 0.77 0.35", "As -4.04 -1.07 -1.37", "As 4.03 -1.07 -1.35", "Ga -1.98 -2.58 -1.22", "Ga 1.96 -2.57 -1.24"]}}, "lone_adatom": {"binding_against_the_free_atom_eV": {"r²SCAN+rVV10": 3.72, "PBEsol": 4.61, "rev-vdW-DF2": 3.9}, "in_r²SCAN+rVV10": {"each_atom's_nearest_in_the_slab_ang": ["Ga 2.34, Ga 2.34, As 2.45, As 2.48, As 2.48, Ga 2.56"], "heights_over_the_clean_slab's_highest_atom_but_H_ang": [-1.07], "largest_move_of_a_slab_atom_but_H_ang": 0.13, "bader_charge_e": -0.02, "atoms'_Hirshfeld_moments_muB": [0.0], "moment_of_the_cell_muB": 0.0, "highest_filled_and_lowest_empty_level_on_the_mesh_from_the_vacuum_eV": [-5.12, -3.83]}}, "free_atom's_unpaired_electrons": {"r²SCAN+rVV10": 2.0, "PBEsol": 2.0, "rev-vdW-DF2": 2.0, "HSE06+D3(BJ)": 2.0}, "bulk_metal_cohesive_energy_eV": {"r²SCAN+rVV10": 4.85, "PBEsol": 5.46, "rev-vdW-DF2": 4.88}, "clean_slab_in_r²SCAN+rVV10": {"band_edges_from_the_vacuum_on_a_2x2_mesh_through_Gamma_eV": [-5.17, -4.16]}, "other_runs": "Those of the lone adatom, the clean slab and the other references are in this pair's record of two atoms, and each smaller cluster's in its own.", "notes_on_the_results": {"doubts": ["The lone adatom lies 1.1 Å below the slab's highest atom but H, and so in the surface or a hollow of it.", "An atom of the lowest cluster of 2 lies 1.0 Å below the slab's highest atom but H, and so in the surface or a hollow of it.", "An atom of the lowest cluster lies 1.1 Å below the slab's highest atom but H, and so in the surface or a hollow of it.", "On the learned potentials, bonds of the slab parted under 58% of the clusters of four that were let down on it. Such structures are many, so a lower one may well have been missed, for the lone adatom too.", "The program questioned the state or energy of the free atom in rev-vdW-DF2 (unfinished_search)."]}, "run_times": ["relaxations with a learned potential, and not DFT, 2 runs (63 atoms): 9 s each on one shared H100.", "search for a cluster's structures on the learned potential PET-MAD-S v1.6.0 (63 atoms): 950 s on 8 vCPUs (AMD EPYC).", "search for a cluster's structures on the learned potential PET-OMat-S v1.0.0 (63 atoms): 701 s on 8 vCPUs (AMD EPYC).", "r²SCAN+rVV10 points of a first look at a cluster, in the DFT code, 5 runs (63 atoms): 190 to 555 s each on 8 vCPUs (AMD EPYC 9755, Intel Xeon).", "r²SCAN+rVV10 points of a first look at a cluster (first steps chosen on PET-MAD-S v1.6.0, corrected to them), in the DFT code (63 atoms): 449 s on 8 vCPUs (Intel Xeon).", "r²SCAN+rVV10 points of a first look at a cluster (first steps chosen on PET-OMat-S v1.0.0, corrected to them), in the DFT code, 3 runs (63 atoms): 143 to 404 s each on 8 vCPUs (AMD EPYC, AMD EPYC 9755, Intel Xeon).", "r²SCAN+rVV10 points that relax a cluster (first steps chosen on PET-MAD-S v1.6.0, corrected to them), in the DFT code (63 atoms): 90 s on 8 vCPUs (AMD EPYC 9755).", "r²SCAN+rVV10 points that relax a cluster (first steps chosen on PET-OMat-S v1.0.0, corrected to them), in the DFT code, 2 runs (63 atoms): 50 to 90 s each on 8 vCPUs (AMD EPYC, AMD EPYC 9755).", "r²SCAN+rVV10 points that relax a cluster, with the search for lower states (first steps chosen on PET-MAD-S v1.6.0, corrected to them), in the DFT code (63 atoms): 1,013 s on 16 vCPUs (Intel Xeon).", "r²SCAN+rVV10 points that relax a cluster, with the search for lower states (first steps chosen on PET-OMat-S v1.0.0, corrected to them), in the DFT code (63 atoms): 885 s on 16 vCPUs (Intel Xeon).", "PBEsol points that relax a cluster, with the search for lower states (first steps chosen on PET-MAD-S v1.6.0, corrected to them), in the DFT code (63 atoms): 393 s on 16 vCPUs (Intel Xeon 6975P-C).", "rev-vdW-DF2 points that relax a cluster, with the search for lower states (first steps chosen on PET-MAD-S v1.6.0, corrected to them), in the DFT code (63 atoms): 399 s on 16 vCPUs (AMD EPYC).", "r²SCAN+rVV10 single points of a cluster lifted off its slab, with the search for lower states, in the DFT code (3 atoms): 548 s on 8 vCPUs (AMD EPYC 9755)."]}